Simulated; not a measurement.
{"material": "P4mm BaTiO₃(110) on F-43m BAs(110)", "family": "junctions of semiconductors and insulators", "design": {"substrate": "BAs", "film": "BaTiO3", "fit": 1}, "method": "One abrupt interface between two stoichiometric slabs in vacuum, at 0 K, with the film strained to the substrate. Indices are on the axes of each space group's standard setting. Each crystal was relaxed beforehand in r²SCAN+rVV10 in VASP. The learned potential PET-MAD ranked its faces and endings, and with D3 chose the arrangement, and but for magnetic metals and some other magnets set the film's thinning and inner displacements and each slab's far face, which DFT holds as they are. r²SCAN+rVV10 in our DFT code (PAW, 480 eV, dipole correction) relaxed up to 6 Å on each side of the interface, and the same atoms of each slab alone, for up to three pairs of endings. The values are those of the pair with the highest work of separation less the cost of its two cuts, which is the potential's less what the bare slabs gain in DFT. Band edges are those of the unstrained bulk crystals in HSE06, plus any spin–orbit shift from r²SCAN in VASP, lined up by the atoms' potentials in each slab's middle, and followed to the interface along any field there.", "check_against_measurements": {"summary": "The valence offsets were compared with published measurements on 103 pairs, whatever face was measured, and the conduction offsets on 40, many of them derived from measured gaps. They were 0.91 and 0.93 eV off (root mean square). Half of the valence offsets were within 0.38 eV, but 19 missed by over 1 eV, and the worst by 3.9 eV. Sorted afterwards, those with a face that is said to be made neutral by a partly filled plane, or with a warning of a field, did no better than predicting no change, and those with a gap of over 6 eV were about 1.2 eV off. The work and the dipole are unchecked. About a fifth of the library was added after this comparison: most of its magnets, ordered alloys and semimetals, every crystal of over 24 atoms, and those with Pr, Nd or a noble gas.", "properties": {"valence offset": {"bar": "missed, with a mean error in a change of 0.92 eV, against a bar of 0.35 and 1.76 for predicting no change", "least_change_taken_as_resolved": "0.95 eV"}, "conduction offset": {"bar": "missed, with a mean error in a change of 0.70 eV, against a bar of 0.35 and 1.42 for predicting no change", "least_change_taken_as_resolved": "0.95 eV"}}}, "known_limit": "Our DFT code often warns that a k-mesh, which is shifted off Γ, lacks the crystal's symmetry. For 107 bulk crystals with that warning, the HSE06 gaps were within 0.1 eV of VASP's. Its effect on the slabs is untested.", "warnings": ["Nothing tests how far the two crystals would react in time, or whether this interface could be grown. Other faces, endings or oxygen contents can give very different values."], "caution": "Some of these results are doubtful; see the notes after them.", "substrate": {"formula": "BAs", "space_group": "F-43m", "lattice_lengths_A": [4.78, 4.78, 4.78], "face": "(110)", "cells_in_the_ending": 1, "outer_planes_before_relaxing": "BAs, BAs at 1.7 Å", "on_the_relaxed_bare_face": "each element's outermost atom lies at a depth of 0.0 Å for As and 0.5 Å for B", "hse06_gap_eV": 1.75, "r2scan_rvv10_gap_without_spin_orbit_coupling_eV": 1.34, "spin_orbit_coupling_included": true, "bare_ionisation_energy_eV": 5.45, "bare_electron_affinity_eV": 3.69}, "film": {"formula": "BaTiO3", "space_group": "P4mm", "lattice_lengths_A": [3.976, 3.976, 4.038], "face": "(110)", "cells_in_the_ending": 1, "outer_planes_before_relaxing": "O, BaTiO at 1.4 Å, O₂ at 2.8 Å (the cut goes through a plane of O₂, and leaves it partly filled, with O)", "on_the_relaxed_bare_face": "each element's outermost atom lies at a depth of 0.0 Å for O, 1.0 Å for Ba and 1.2 Å for Ti", "note": "The lattice lengths are the unstrained crystal's, and the bare levels the strained film's.", "hse06_gap_eV": 3.28, "r2scan_rvv10_gap_without_spin_orbit_coupling_eV": 2.21, "spin_orbit_coupling_included": true, "bare_ionisation_energy_eV": 7.05, "bare_electron_affinity_eV": 3.76}, "fit": "2 cells of BaTiO₃(110) on 3 of BAs(110), with [1-10] along [1-1-2], in 48.5 Å² and 154 atoms; the film is strained by +4.1% and +2.5% in the plane and −0.5% along its normal", "values": {"valence_offset_eV": -3.46, "conduction_offset_eV": -1.93, "work_of_separation_J_per_m2": 1.51, "shortest_distance_across_A": 1.42, "interface_dipole_eV": -1.86, "alignment": "a broken gap (type III), with the lower conduction edge in BaTiO₃ and the higher valence edge in BAs"}, "standard_errors": {"valence_offset_eV": 0.2, "conduction_offset_eV": 0.2, "interface_dipole_eV": 0.2}, "definitions": {"valence_offset_eV": "The film's valence edge less the substrate's.", "conduction_offset_eV": "The film's conduction edge less the substrate's.", "work_of_separation_J_per_m2": "The energy to part the interface into two relaxed slabs, with the film still strained.", "shortest_distance_across_A": "The shortest distance between an atom of the substrate and one of the film.", "interface_dipole_eV": "How far joining raises the film's levels against the substrate's, from where a common vacuum level puts them.", "standard_errors": "Rough allowances for tied endings, a field in a slab, charge in r²SCAN's bands or a semimetal's gap on the k-mesh. They aren't statistical, and leave out the method's own error."}, "search": ["the learned potential PET-MAD, with D3's dispersion, relaxed 32 placings, and has a work of separation of 1.64 J/m² for this one", "BAs ends, before relaxing and in one cell of its face, in BAs, BAs at 1.7 Å", "BaTiO₃ ends, before relaxing and in one cell of its face, in O, BaTiO at 1.4 Å, O₂ at 2.8 Å (the cut goes through a plane of O₂, and leaves it partly filled, with O)"], "other_endings": [], "bonding": "shortest distance across 1.42 Å (O–B, the film's atom first); contacts within 1.17 times their covalent radii and 0.7 Å of both atoms' shortest: O–B 4.1 per nm² at 1.42–1.45 Å, Ti–As 2.1 per nm² at 3.11 Å, Ba–B 2.1 per nm² at 3.16 Å, Ba–As 4.1 per nm² at 3.16–3.25 Å", "structure": {"cell_A": [[3.38, 4.78, 0.0], [-6.761, 4.78, 0.0], [0.0, 0.0, 56.0]], "symbols": "B As B As B As B As B As B As B As B As B As B As B As B As B As B As B As B As B As B As B As B As B As B As B As B As B As B As B As B As B As B As B As B As B As B As B As B As B As B As B As B As B As B As O Ba Ti O O O Ba Ti O O O Ba Ti O O O Ba Ti O O O Ba Ti O O O Ba Ti O O O Ba Ti O O O Ba Ti O O O Ba Ti O O O Ba Ti O O O Ba Ti O O O Ba Ti O O O Ba Ti O O O Ba Ti O O", "substrate_atoms": 84, "positions_from_the_learned_potential_A": [[-1.69, 6.9, 7.19], [-3.38, 5.9, 6.66], [-3.38, 9.56, 8.49], [-5.07, 3.61, 8.5], [-1.69, 7.16, 10.21], [-3.38, 5.97, 10.19], [-3.38, 4.78, 11.88], [-1.69, 8.37, 11.88], [-1.69, 7.17, 13.57], [-3.38, 5.98, 13.57], [-3.38, 4.78, 15.26], [-5.07, 3.59, 15.26], [-1.69, 7.17, 16.95], [-3.38, 5.98, 16.95], [-3.38, 9.56, 18.64], [-5.07, 3.59, 18.64], [-1.69, 7.17, 20.33], [-3.38, 5.98, 20.33], [-3.38, 4.78, 22.02], [-5.07, 3.59, 22.02], [-1.69, 7.17, 23.71], [-3.38, 5.98, 23.71], [-3.4, 4.77, 25.38], [-1.69, 8.36, 25.37], [-1.66, 7.11, 26.99], [-3.4, 6.03, 27.06], [-3.41, 4.47, 28.31], [-1.7, 8.29, 28.62], [-5.07, 6.9, 7.19], [-0.0, 1.12, 6.66], [-0.0, 4.78, 8.49], [1.69, 3.61, 8.5], [-5.07, 7.16, 10.21], [0.0, 1.19, 10.19], [0.0, 0.0, 11.88], [1.69, 3.59, 11.88], [1.69, 2.39, 13.57], [0.0, 1.2, 13.57], [0.0, 0.0, 15.26], [1.69, 3.59, 15.26], [-5.07, 7.17, 16.95], [0.0, 1.2, 16.95], [-0.0, 4.78, 18.64], [1.69, 3.59, 18.64], [1.69, 2.39, 20.33], [0.0, 1.2, 20.33], [0.0, 0.0, 22.02], [1.69, 3.59, 22.02], [-5.07, 7.17, 23.71], [-0.0, 1.2, 23.71], [0.01, 0.02, 25.43], [1.7, 3.6, 25.42], [1.68, 2.46, 27.17], [0.02, 1.24, 27.13], [-6.69, 4.82, 28.84], [1.73, 3.62, 28.94], [-1.69, 2.12, 7.19], [-0.0, 5.9, 6.66], [-3.38, 4.78, 8.49], [-1.69, 3.61, 8.5], [-1.69, 2.38, 10.21], [0.0, 5.97, 10.19], [0.0, 4.78, 11.88], [-1.69, 3.59, 11.88], [-1.69, 2.39, 13.57], [0.0, 5.98, 13.57], [0.0, 4.78, 15.26], [-1.69, 3.59, 15.26], [-1.69, 2.39, 16.95], [0.0, 5.98, 16.95], [-3.38, 4.78, 18.64], [-1.69, 3.59, 18.64], [-1.69, 2.39, 20.33], [0.0, 5.98, 20.33], [0.0, 4.78, 22.02], [-1.69, 3.59, 22.02], [-1.69, 2.39, 23.71], [-0.0, 5.98, 23.71], [-0.0, 4.75, 25.4], [-1.7, 3.57, 25.4], [-1.71, 2.34, 27.07], [-0.01, 5.92, 27.07], [-0.13, 4.82, 28.85], [-1.77, 3.46, 28.79], [-1.07, 5.37, 49.34], [-0.26, 3.04, 48.31], [-0.47, 6.44, 48.11], [-1.78, 7.82, 48.17], [-2.62, 3.13, 46.91], [-1.01, 5.45, 46.69], [1.4, 5.42, 45.39], [-2.1, 4.18, 45.45], [-3.52, 5.35, 45.45], [-1.0, 5.45, 44.0], [-2.7, 3.05, 44.05], [-0.31, 3.01, 42.62], [-0.42, 6.56, 42.62], [-1.81, 7.76, 42.63], [-2.69, 3.06, 41.2], [-1.0, 5.44, 41.25], [1.38, 5.4, 39.83], [-2.11, 4.17, 39.83], [-3.5, 5.37, 39.83], [-1.0, 5.45, 38.41], [-2.7, 3.05, 38.45], [-0.31, 3.01, 37.03], [-0.42, 6.56, 37.03], [-1.81, 7.76, 37.03], [-2.7, 3.07, 35.53], [-1.02, 5.45, 35.63], [1.39, 5.45, 34.32], [-2.1, 4.24, 34.19], [-3.51, 5.39, 34.18], [-1.01, 5.41, 32.82], [-2.67, 3.12, 32.74], [-0.2, 3.05, 31.49], [-0.32, 6.6, 31.56], [-1.75, 7.7, 31.51], [-0.44, 5.57, 30.02], [-4.45, 7.76, 49.34], [-3.64, 5.43, 48.31], [-3.85, 8.83, 48.11], [1.6, 5.43, 48.17], [-6.0, 5.52, 46.91], [-4.39, 7.84, 46.69], [-1.98, 7.81, 45.39], [-5.48, 6.57, 45.45], [-0.14, 2.96, 45.45], [-4.38, 7.84, 44.0], [-6.08, 5.44, 44.05], [-3.69, 5.4, 42.62], [-3.8, 8.95, 42.62], [1.57, 5.37, 42.63], [-6.08, 5.45, 41.2], [-4.39, 7.83, 41.25], [-2.0, 7.79, 39.83], [-5.49, 6.56, 39.83], [-0.12, 2.98, 39.83], [-4.38, 7.84, 38.41], [-6.08, 5.44, 38.45], [-3.69, 5.4, 37.03], [-3.8, 8.95, 37.03], [1.57, 5.37, 37.03], [-6.06, 5.46, 35.57], [-4.39, 7.83, 35.6], [-1.98, 7.82, 34.23], [-5.4, 6.63, 34.26], [-0.08, 2.96, 34.21], [-4.4, 7.76, 32.68], [-6.04, 5.4, 32.82], [-3.68, 5.55, 31.21], [3.04, 4.44, 31.6], [1.59, 5.46, 31.71], [0.4, 0.63, 30.11]], "relaxed_positions_A": [[-1.69, 6.9, 7.19], [-3.38, 5.9, 6.66], [-3.38, 9.56, 8.49], [-5.07, 3.61, 8.5], [-1.69, 7.16, 10.21], [-3.38, 5.97, 10.19], [-3.38, 4.78, 11.88], [-1.69, 8.37, 11.88], [-1.69, 7.17, 13.57], [-3.38, 5.98, 13.57], [-3.38, 4.78, 15.26], [-5.07, 3.59, 15.26], [-1.69, 7.17, 16.95], [-3.38, 5.98, 16.95], [-3.38, 9.56, 18.64], [-5.07, 3.59, 18.64], [-1.69, 7.17, 20.33], [-3.38, 5.98, 20.33], [-3.38, 4.78, 22.02], [-5.07, 3.59, 22.02], [-1.69, 7.17, 23.71], [-3.38, 5.98, 23.71], [-3.39, 4.76, 25.38], [-1.7, 8.37, 25.37], [-1.66, 7.12, 26.99], [-3.4, 6.04, 27.06], [-3.42, 4.48, 28.29], [-1.71, 8.27, 28.68], [-5.07, 6.9, 7.19], [-0.0, 1.12, 6.66], [-0.0, 4.78, 8.49], [1.69, 3.61, 8.5], [-5.07, 7.16, 10.21], [0.0, 1.19, 10.19], [0.0, 0.0, 11.88], [1.69, 3.59, 11.88], [1.69, 2.39, 13.57], [0.0, 1.2, 13.57], [0.0, 0.0, 15.26], [1.69, 3.59, 15.26], [-5.07, 7.17, 16.95], [0.0, 1.2, 16.95], [0.0, 4.78, 18.64], [1.69, 3.59, 18.64], [1.69, 2.39, 20.33], [0.0, 1.2, 20.33], [0.0, 0.0, 22.02], [1.69, 3.59, 22.02], [-5.07, 7.17, 23.71], [0.0, 1.2, 23.71], [0.01, 0.02, 25.43], [1.7, 3.6, 25.42], [1.68, 2.47, 27.16], [0.02, 1.23, 27.14], [-6.66, 4.82, 28.83], [1.73, 3.64, 28.92], [-1.69, 2.12, 7.19], [-0.0, 5.9, 6.66], [-3.38, 4.78, 8.49], [-1.69, 3.61, 8.5], [-1.69, 2.38, 10.21], [0.0, 5.97, 10.19], [0.0, 4.78, 11.88], [-1.69, 3.59, 11.88], [-1.69, 2.39, 13.57], [0.0, 5.98, 13.57], [0.0, 4.78, 15.26], [-1.69, 3.59, 15.26], [-1.69, 2.39, 16.95], [0.0, 5.98, 16.95], [-3.38, 4.78, 18.64], [-1.69, 3.59, 18.64], [-1.69, 2.39, 20.33], [0.0, 5.98, 20.33], [0.0, 4.78, 22.02], [-1.69, 3.59, 22.02], [-1.69, 2.39, 23.71], [0.0, 5.98, 23.71], [-0.0, 4.76, 25.4], [-1.7, 3.57, 25.4], [-1.71, 2.34, 27.06], [-0.01, 5.93, 27.08], [-0.13, 4.83, 28.88], [-1.78, 3.48, 28.79], [-1.03, 5.39, 49.35], [-0.23, 3.07, 48.32], [-0.43, 6.46, 48.12], [-1.75, 7.84, 48.18], [-2.59, 3.15, 46.93], [-0.98, 5.48, 46.7], [1.44, 5.44, 45.4], [-2.07, 4.2, 45.46], [-3.48, 5.37, 45.46], [-0.97, 5.47, 44.01], [-2.66, 3.08, 44.06], [-0.27, 3.03, 42.63], [-0.38, 6.59, 42.63], [-1.77, 7.78, 42.64], [-2.66, 3.08, 41.21], [-0.97, 5.47, 41.26], [1.42, 5.42, 39.84], [-2.07, 4.2, 39.84], [-3.46, 5.39, 39.84], [-0.97, 5.47, 38.42], [-2.66, 3.08, 38.46], [-0.27, 3.03, 37.04], [-0.38, 6.59, 37.04], [-1.77, 7.78, 37.04], [-2.67, 3.07, 35.59], [-0.99, 5.46, 35.67], [1.42, 5.45, 34.34], [-2.08, 4.24, 34.2], [-3.49, 5.39, 34.21], [-1.0, 5.37, 32.87], [-2.65, 3.09, 32.79], [-0.18, 3.03, 31.48], [-0.3, 6.56, 31.61], [-1.71, 7.69, 31.6], [-0.44, 5.58, 30.04], [-4.41, 7.78, 49.35], [-3.61, 5.46, 48.32], [-3.81, 8.85, 48.12], [1.63, 5.45, 48.18], [-5.97, 5.54, 46.93], [-4.36, 7.87, 46.7], [-1.94, 7.83, 45.4], [-5.45, 6.59, 45.46], [-0.1, 2.98, 45.46], [-4.35, 7.86, 44.01], [-6.04, 5.47, 44.06], [-3.65, 5.42, 42.63], [-3.76, 8.98, 42.63], [1.61, 5.39, 42.64], [-6.04, 5.47, 41.21], [-4.35, 7.86, 41.26], [-1.96, 7.81, 39.84], [-5.45, 6.59, 39.84], [-0.08, 3.0, 39.84], [-4.35, 7.86, 38.42], [-6.04, 5.47, 38.46], [-3.65, 5.42, 37.04], [-3.76, 8.98, 37.04], [1.61, 5.39, 37.04], [-6.04, 5.44, 35.61], [-4.38, 7.83, 35.64], [-1.95, 7.82, 34.25], [-5.38, 6.64, 34.28], [-0.07, 2.96, 34.25], [-4.39, 7.75, 32.72], [-6.03, 5.4, 32.85], [-3.67, 5.52, 31.26], [3.06, 4.44, 31.62], [1.59, 5.45, 31.74], [0.4, 0.62, 30.13]], "largest_force_eV_per_A": 0.019}, "notes_on_the_results": {"warnings": ["In the slab of BaTiO₃, the elements' potentials have shifted from the bulk's by amounts that differ by 0.66 eV, and their mean places its edges.", "BaTiO₃'s bare levels, and so the dipole, are those of its partly filled plane, and may be far from a real surface's. So may the line-up, where the crystals hardly bond.", "In r²SCAN's narrower gaps the two crystals' bands overlap, so charge that passes between them may make the offsets too small.", "The joined cell has rearranged, moving an atom of O in BaTiO₃ by 2.7 Å, and another search could end elsewhere.", "Alone, the slab of BaTiO₃ has rearranged, moving an atom of O by 2.6 Å, much as in the joined cell. Its bare levels are that slab's, and the work is measured against it."]}, "run_times": ["structure search with the learned potential PET-MAD and D3 (154 atoms): 513 s on 16 vCPUs (AMD EPYC).", "r²SCAN+rVV10 potentials and edges of a bulk crystal in our DFT code, 2 runs (2 to 5 atoms): 4 to 7 s each on 16 vCPUs (AMD EPYC, Intel Xeon).", "HSE06 band edges of a bulk crystal in our DFT code, 2 runs (2 to 5 atoms): 8 to 14 s each on 16 vCPUs (Intel Xeon).", "r²SCAN+rVV10 relaxation of a slab in our DFT code, 3 runs (70 to 154 atoms): 65 to 460 s each on 16 vCPUs (AMD EPYC).", "r²SCAN+rVV10 single point of a slab in our DFT code, 3 runs (70 to 154 atoms): 42 to 225 s each on 16 vCPUs (AMD EPYC)."]}